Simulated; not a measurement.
{"formula": "CaLa2O4", "space_group": "Pnma", "property": "orbital make-up of the electronic states", "method": {"name": "r²SCAN, with Löwdin's projections of the states", "program": "our DFT code", "known_error": "In our tests on 61 crystals, our DFT code and VASP agreed within 0.05 eV on a centre and 1 point on a share nine times in ten, but another choice of orbitals often changes a share by 10 to 60% of itself, and typically moves a centre by 0.1 eV, or by 0.3 for an early metal's d and 0.7 for a metal's p."}, "notes": ["Our DFT code projects the states on free atoms' orbitals, made orthogonal by Löwdin's method, and our own script averages over energy, so counts and shares are approximate.", "A shell's centre is the mean energy of the middle 80% of its filled states, over all its element's atoms, and its marks are the means around their 10% and 90% points. Its count includes its share of the bonds, so a formally empty shell has one too.", "What a shell has below the lowest energy that is counted, as in the 2s bands of N, O and F, is left out, so its count can be short.", "Energies are from the valence-band top, and states are counted down to −12 eV. A shell may have gaps between its marks, so its centre is a mean and needn't be a level. Weight in a distant band can pull a mark far out, and the centre too.", "The shares of the highest filled and the lowest empty state are means over any states that are degenerate with them. Those within 0.3 eV can differ, since a flatter band nearby can outweigh that state.", "The rest of the states lies in shells that aren't named, such as most elements' outer s, or in no orbital, as between the atoms. Most metals' empty p shells aren't projected on, so their neighbours' counts and shares take in part of that weight.", "The empty d shell of Ca is projected on for the shares, and not for the counts.", "The d shells of Ca and La are wide enough to take in part of the neighbours' states, so their weight in the filled states can be too high.", "The f shell of La is empty in the free atom, so its count is mixed in from other states, and its weight in the filled states depends much on the projection.", "r²SCAN puts the empty f levels of La too low, so their share of the lowest empty states can be too high.", "The remaining notes are on the crystal's structure and ground state.", "The gap in r²SCAN is typically 20 to 30% too narrow, by our tests."], "caution": "The crystal's structure or ground state is in some doubt; see the notes after the results.", "structure": {"cell": {"a": 10.267, "b": 3.614, "c": 11.965}, "sites": [["Ca", "4c", 0.2514, 0.25, 0.1394], ["La", "4c", 0.0643, 0.25, 0.8767], ["La", "4c", 0.1046, 0.25, 0.3914], ["O", "4c", 0.0587, 0.25, 0.5937], ["O", "4c", 0.2668, 0.25, 0.7946], ["O", "4c", 0.3358, 0.25, 0.504], ["O", "4c", 0.5389, 0.25, 0.302]], "relaxed_in": "r²SCAN", "starting_structure": "a guess, made by putting other elements into a known structure and scaling its cell"}, "values": {"filled_shells": {"La 5d": {"electrons_per_atom": 1.2, "centre_eV": -1.97, "lower_mark_eV": -2.7, "upper_mark_eV": -0.9}, "La 4f": {"electrons_per_atom": 0.2, "centre_eV": -1.09, "lower_mark_eV": -2.2, "upper_mark_eV": -0.4}, "O 2p": {"electrons_per_atom": 4.9, "centre_eV": -1.39, "lower_mark_eV": -2.5, "upper_mark_eV": -0.4}}, "shares_within_0.3_eV_of_the_valence_band_top_percent": {"O 2p": 88, "La 4f": 3, "La 5d": 2, "Ca 3d": 1, "the rest": 6}, "shares_within_0.3_eV_of_the_conduction_band_bottom_percent": {"La 5d": 50, "Ca 3d": 24, "La 4f": 12, "O 2p": 10, "the rest": 4}, "shares_of_the_highest_filled_state_percent": {"O 2p": 89, "La 5d": 2, "La 4f": 2, "Ca 3d": 1, "the rest": 7}, "shares_of_the_lowest_empty_state_percent": {"La 5d": 48, "Ca 3d": 29, "O 2p": 10, "La 4f": 9, "the rest": 4}}, "ground_state": {"method": "r²SCAN", "program": "our DFT code", "energy_above_hull_meV_per_atom": 131, "magnetic_order": "none"}, "notes_on_the_results": {"notes": ["The remaining notes are on the crystal's structure and ground state.", "The crystal's relaxation moved far from the starting structure."]}, "run_times": {"this_property": ["Our DFT code, r²SCAN single point with density of states, 2 runs (28 atoms, 63 k-points, 450-point k-mesh for the density of states): 59 to 69 s each on 16 vCPUs (AMD EPYC).", "Of these, the runs added for the analysis of the shells (methods run: r²SCAN) used 18 vCPU-minutes.", "Of these, the runs added for the analysis of the band edges (methods run: r²SCAN) used 16 vCPU-minutes.", "A calculation may also rest on runs that weren't added for it."]}}